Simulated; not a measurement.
{"formula": "InTeAt", "space_group": "P2_1/c", "property": "orbital make-up of the electronic states", "method": {"name": "r²SCAN+rVV10, with Löwdin's projections of the states", "program": "our DFT code", "known_error": "In our tests on 61 crystals, our DFT code and VASP agreed within 0.05 eV on a centre and 1 point on a share nine times in ten, but another choice of orbitals often changes a share by 10 to 60% of itself, and typically moves a centre by 0.1 eV, or by 0.3 for an early metal's d and 0.7 for a metal's p."}, "notes": ["Our DFT code projects the states on free atoms' orbitals, made orthogonal by Löwdin's method, and our own script averages over energy, so counts and shares are approximate.", "A shell's centre is the mean energy of the middle 80% of its filled states, over all its element's atoms, and its marks are the means around their 10% and 90% points. Its count includes its share of the bonds, so a formally empty shell has one too.", "Energies are from the valence-band top, and states are counted down to −17 eV. A shell may have gaps between its marks, so its centre is a mean and needn't be a level. Weight in a distant band can pull a mark far out, and the centre too.", "The shares of the highest filled and the lowest empty state are means over any states that are degenerate with them. Those within 0.3 eV can differ, since a flatter band nearby can outweigh that state.", "The rest of the states lies in shells that aren't named, such as most elements' outer s, or in no orbital, as between the atoms.", "These states are calculated without spin–orbit coupling, which would split At 6p, In 5p and Te 5p.", "The remaining notes are on the crystal's structure and ground state.", "Nearly all the compounds of At from which the hull is built are copies of like elements' compounds, so a missing competing phase is likelier than usual.", "Spin–orbit coupling, left out unless a result names it, is strong in At. In our r²SCAN tests it raised four astatides' formation energies by 0.2 eV per At atom, lowered KAtF₄'s by as much, and narrowed the astatides' gaps by up to 0.9 eV.", "The gap in r²SCAN+rVV10 is typically 20 to 30% too narrow, by our tests.", "With spin–orbit coupling a gap in r²SCAN+rVV10 is usually too narrow, so it needn't be nearer the real one than the gap without."], "values": {"filled_shells": {"In 5s": {"electrons_per_atom": 1.1, "centre_eV": -5.44, "lower_mark_eV": -10.2, "upper_mark_eV": -3.3}, "In 5p": {"electrons_per_atom": 1.7, "centre_eV": null, "lower_mark_eV": null, "upper_mark_eV": -1.0}, "Te 5s": {"electrons_per_atom": 1.7, "centre_eV": -10.56, "lower_mark_eV": -11.4, "upper_mark_eV": -6.3}, "Te 5p": {"electrons_per_atom": 4.2, "centre_eV": -2.12, "lower_mark_eV": -4.9, "upper_mark_eV": -0.6}, "At 6p": {"electrons_per_atom": 5.2, "centre_eV": -1.32, "lower_mark_eV": -3.2, "upper_mark_eV": -0.3}}, "shares_within_0.3_eV_of_the_valence_band_top_percent": {"At 6p": 70, "Te 5p": 25, "In 5p": 3, "In 5s": 1, "the rest": 1}, "shares_within_0.3_eV_of_the_conduction_band_bottom_percent": {"In 5s": 37, "Te 5p": 34, "At 6p": 14, "In 5p": 8, "Te 5s": 2, "the rest": 5}, "shares_of_the_highest_filled_state_percent": {"At 6p": 70, "Te 5p": 23, "In 5p": 4, "In 5s": 2, "the rest": 2}, "shares_of_the_lowest_empty_state_percent": {"Te 5p": 41, "In 5s": 37, "At 6p": 10, "In 5p": 5, "Te 5s": 2, "the rest": 5}}, "structure": {"cell": {"a": 8.376, "b": 7.746, "c": 8.41, "beta": 117.16}, "sites": [["In", "4e", 0.0402, 0.1973, 0.3947], ["Te", "4e", 0.1804, 0.6424, 0.9318], ["At", "4e", 0.3488, 0.1111, 0.1127]], "relaxed_in": "r²SCAN+rVV10", "starting_structure": "a guess, made by putting other elements into another crystal's structure, with its cell estimated from like compounds, by learned potentials and a fit to DFT's volumes"}, "ground_state": {"method": "r²SCAN+rVV10", "program": "our DFT code", "energy_above_hull_meV_per_atom": 0, "magnetic_order": "none"}, "notes_on_the_results": {"notes": ["Part of In 5p lies far down, among the s bands, which pull its lower mark down to −11.8 eV, and can pull its centre too, which comes out at −4.02 eV, so neither is given as a value."]}, "run_times": {"this_property": ["Our DFT code, r²SCAN+rVV10 single point with density of states (12 atoms, 4×4×4 k-mesh, 448-point k-mesh for the density of states): 1.8 min on 16 vCPUs (Intel Xeon)."]}}